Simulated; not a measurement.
{"material": "P2₁/m TaSe₃(001) on I4/mmm Sr₂TiO₄(110)", "family": "metals on semiconductors and insulators", "design": {"substrate": "Sr2TiO4", "film": "TaSe3", "fit": 1}, "method": "One abrupt interface between two stoichiometric slabs in vacuum, at 0 K, with the film strained to the substrate. Indices are on the axes of each space group's standard setting. Each crystal was relaxed beforehand in r²SCAN+rVV10 in VASP. The learned potential PET-MAD ranked its faces and endings, and with D3 chose the arrangement, and but for magnetic metals and some other magnets set the film's thinning and inner displacements and each slab's far face, which DFT holds as they are. r²SCAN+rVV10 in our DFT code (PAW, 480 eV, dipole correction) relaxed up to 6 Å on each side of the interface, and the same atoms of each slab alone, for up to three pairs of endings. The values are those of the pair with the highest work of separation less the cost of its two cuts, which is the potential's less what the bare slabs gain in DFT. Band edges are those of the unstrained bulk crystals in HSE06, plus any spin–orbit shift from r²SCAN in VASP, lined up by the atoms' potentials in each slab's middle, and followed to the interface along any field there.", "check_against_measurements": {"summary": "The barriers were compared with published measurements on 249 pairs, whatever face was measured and with a pair's two barriers related by its measured gap, and were 0.45 eV off for electrons and 0.53 for holes (root mean square), with the largest misses on wide gaps. Their differences between two substrates under one metal beat predicting none, though for electrons only narrowly without the gaps of over 5 eV, but those between two metals on one substrate didn't: they were 0.44 eV off against 0.38, though 70% of those measured at 0.2 eV or more had the right sign. The works were compared with those of 62 pairs, mostly from liquid drops on ceramics or glass and then raised by 28% (the median by which the solid metals' calculated surface energies exceed their liquids' measured surface tensions), and were 0.76 J/m² too high on average, most of all on nitrides, SiC and diamond, and their differences were worse than predicting none (1.04 against 0.54 J/m²). The dipole is unchecked. Where two metals' barriers were calculated to differ by 0.65 eV or more, the measured difference was typically a third of that, so a ranking of metals is the calculation's, and may not hold in real contacts. The 25 electron barriers that were calculated at 0.6 eV or less, with 1.5 eV or more for holes, were 0.5 eV too low on average. About a fifth of the library was added after this comparison: most of its magnets, ordered alloys and semimetals, every crystal of over 24 atoms, and those with Pr, Nd or a noble gas. Eleven electron barriers with those metals, seven of them Cr's, were then 0.77 eV off, or 0.43 without Cr on BN, which was 2.2 eV too low. Three more were stopped unfinished.", "properties": {"electron barrier": {"bar": "missed, with an error in a change of substrate of 0.63 eV, against a bar of 0.40 and 1.31 for predicting no change", "least_change_taken_as_resolved": "0.65 eV"}, "hole barrier": {"bar": "missed, with an error in a change of substrate of 0.80 eV, against a bar of 0.40 and 1.71 for predicting no change", "least_change_taken_as_resolved": "0.8 eV"}}, "failed": {"a barrier's change between two metals on one substrate": "an error of 0.44 eV, against a bar of 0.40 and 0.38 for predicting no change", "work of separation": "an error in a change of 1.04 J/m², against a bar of 0.45 and 0.54 for predicting no change"}}, "known_limit": "Against measurements of liquid metals on crystals with a gap, this method's works of separation did worse than predicting no change. They are those of ideal, clean faces, and can be many times the measured ones, above all on diamond, SiC and nitrides. Our DFT code often warns that a k-mesh, which is shifted off Γ, lacks the crystal's symmetry. For 107 bulk crystals with that warning, the HSE06 gaps were within 0.1 eV of VASP's. Its effect on the slabs is untested.", "warnings": ["Nothing tests how far the two crystals would react in time, or whether this interface could be grown. Other faces, endings or oxygen contents can give very different values."], "caution": "Some of these results are doubtful; see the notes after them.", "substrate": {"formula": "Sr2TiO4", "space_group": "I4/mmm", "lattice_lengths_A": [3.881, 3.881, 12.579], "face": "(110)", "cells_in_the_ending": 1, "outer_planes_before_relaxing": "O, Sr₂TiO₂ at 1.4 Å, O₂ at 2.7 Å (the cut goes through a plane of O₂, and leaves it partly filled, with O)", "on_the_relaxed_bare_face": "each element's outermost atom lies at a depth of 0.0 Å for O, 1.1 Å for Ti and 1.1 Å for Sr", "hse06_gap_eV": 3.53, "r2scan_rvv10_gap_without_spin_orbit_coupling_eV": 2.43, "spin_orbit_coupling_included": true, "bare_ionisation_energy_eV": 6.52, "bare_electron_affinity_eV": 2.99}, "film": {"formula": "TaSe3", "space_group": "P2_1/m", "lattice_lengths_A": [9.876, 3.516, 10.539], "face": "(001)", "cells_in_the_ending": 1, "outer_planes_before_relaxing": "Se, Se₂ at 0.6 Å, Ta at 1.1 Å, Ta at 2.5 Å", "on_the_relaxed_bare_face": "each element's outermost atom lies at a depth of 0.0 Å for Se and 1.4 Å for Ta", "note": "The lattice lengths are the unstrained crystal's, and the bare levels the strained film's.", "bare_work_function_eV": 5.62}, "fit": "3 cells of TaSe₃(001) on 3 of Sr₂TiO₄(110), with [010] along [3-3-1], in 103.6 Å² and 243 atoms; the film is strained by +3.8% and −4.2% in the plane and +0.7% along its normal", "values": {"electron_barrier_eV": 1.7, "hole_barrier_eV": 1.83, "work_of_separation_J_per_m2": 0.57, "shortest_distance_across_A": 1.93, "interface_dipole_eV": 0.93}, "standard_errors": {}, "definitions": {"electron_barrier_eV": "The substrate's conduction edge less the Fermi level.", "hole_barrier_eV": "The Fermi level less the substrate's valence edge.", "work_of_separation_J_per_m2": "The energy to part the interface into two relaxed slabs, with the film still strained.", "shortest_distance_across_A": "The shortest distance between an atom of the substrate and one of the film.", "interface_dipole_eV": "How far joining raises the film's levels against the substrate's, from where a common vacuum level puts them."}, "search": ["the learned potential PET-MAD, with D3's dispersion, relaxed 32 placings, and has a work of separation of 0.67 J/m² for this one", "Sr₂TiO₄ ends, before relaxing and in one cell of its face, in O, Sr₂TiO₂ at 1.4 Å, O₂ at 2.7 Å (the cut goes through a plane of O₂, and leaves it partly filled, with O)", "TaSe₃ ends, before relaxing and in one cell of its face, in Se, Se₂ at 0.6 Å, Ta at 1.1 Å, Ta at 2.5 Å"], "other_endings": [], "bonding": "shortest distance across 1.93 Å (Ta–O, the film's atom first); contacts within 1.17 times their covalent radii and 0.7 Å of both atoms' shortest: Ta–O 1.0 per nm² at 1.93 Å, Se–Ti 1.0 per nm² at 2.84 Å, Se–Sr 7.7 per nm² at 3.05–3.66 Å", "structure": {"cell_A": [[-8.233, -6.289, 0.0], [8.233, -6.289, 0.0], [0.0, 0.0, 53.76]], "symbols": "O Sr Sr Ti O O O O Sr Sr Ti O O O O Sr Sr Ti O O O O Sr Sr Ti O O O O Sr Sr Ti O O O O Sr Sr Ti O O O O Sr Sr Ti O O O O Sr Sr Ti O O O O Sr Sr Ti O O O O Sr Sr Ti O O O O Sr Sr Ti O O O O Sr Sr Ti O O O O Sr Sr Ti O O O O Sr Sr Ti O O O O Sr Sr Ti O O O O Sr Sr Ti O O O O Sr Sr Ti O O O O Sr Sr Ti O O O O Sr Sr Ti O O O O Sr Sr Ti O O O O Sr Sr Ti O O O Se Se Se Ta Ta Se Se Se Se Se Se Ta Ta Se Se Se Se Se Se Ta Ta Se Se Se Se Se Se Ta Ta Se Se Se Se Se Se Ta Ta Se Se Se Se Se Se Ta Ta Se Se Se Se Se Se Ta Ta Se Se Se Se Se Se Ta Ta Se Se Se Se Se Se Ta Ta Se Se Se Se Se Se Ta Ta Se Se Se Se Se Se Ta Ta Se Se Se Se Se Se Ta Ta Se Se Se", "substrate_atoms": 147, "positions_from_the_learned_potential_A": [[1.04, -6.29, 7.39], [5.42, -8.19, 8.53], [-0.07, -4.39, 8.53], [-3.02, -6.29, 8.45], [-2.59, -4.4, 8.45], [0.15, -1.89, 8.45], [-1.2, -6.29, 9.74], [1.52, -6.29, 10.0], [0.01, -1.82, 11.25], [-2.74, -4.47, 11.25], [-0.04, -6.29, 11.2], [0.03, -4.29, 11.21], [5.52, -8.29, 11.21], [1.36, -6.29, 12.64], [-1.39, -6.29, 12.56], [5.49, -8.12, 13.97], [0.0, -4.46, 13.97], [-2.74, -6.29, 13.97], [-2.74, -4.3, 13.97], [0.0, -1.99, 13.97], [-1.37, -6.29, 15.34], [1.37, -6.29, 15.34], [0.0, -1.83, 16.71], [-2.74, -4.46, 16.71], [0.0, -6.29, 16.71], [0.0, -4.3, 16.71], [5.49, -8.28, 16.71], [1.37, -6.29, 18.08], [-1.37, -6.29, 18.08], [5.49, -8.12, 19.46], [0.0, -4.46, 19.46], [-2.74, -6.29, 19.46], [-2.74, -4.3, 19.46], [0.0, -1.99, 19.46], [-1.38, -6.29, 20.87], [1.38, -6.29, 20.81], [0.05, -1.85, 22.17], [-2.74, -4.45, 22.17], [-0.04, -6.27, 22.24], [0.05, -4.3, 22.17], [5.49, -8.28, 22.15], [1.45, -6.28, 23.55], [-1.18, -6.26, 23.7], [5.42, -8.21, 25.02], [-0.02, -4.38, 25.01], [-2.96, -6.25, 24.91], [-2.57, -4.35, 24.86], [0.17, -1.94, 24.82], [1.28, -6.24, 26.32], [6.53, -6.29, 7.39], [-5.55, -8.19, 8.53], [5.42, -4.39, 8.53], [2.47, -6.29, 8.45], [2.9, -4.4, 8.45], [-2.59, -8.18, 8.45], [4.29, -6.29, 9.74], [7.01, -6.29, 10.0], [-2.73, -8.11, 11.25], [2.75, -4.47, 11.25], [5.45, -6.29, 11.2], [5.52, -4.29, 11.21], [-5.46, -8.29, 11.21], [6.85, -6.29, 12.64], [4.1, -6.29, 12.56], [-5.49, -8.12, 13.97], [5.49, -4.46, 13.97], [2.74, -6.29, 13.97], [2.74, -4.3, 13.97], [-2.74, -8.28, 13.97], [4.12, -6.29, 15.34], [6.86, -6.29, 15.34], [-2.74, -8.12, 16.71], [2.74, -4.46, 16.71], [5.49, -6.29, 16.71], [5.49, -4.3, 16.71], [-5.49, -8.28, 16.71], [6.86, -6.29, 18.08], [4.12, -6.29, 18.08], [-5.49, -8.12, 19.46], [5.49, -4.46, 19.46], [2.74, -6.29, 19.46], [2.74, -4.3, 19.46], [-2.74, -8.28, 19.46], [4.1, -6.29, 20.86], [6.82, -6.29, 20.74], [-2.75, -8.11, 22.17], [2.75, -4.46, 22.18], [5.47, -6.33, 22.2], [5.51, -4.3, 22.19], [-5.45, -8.28, 22.17], [7.03, -6.33, 23.34], [4.29, -6.32, 23.69], [-5.52, -8.21, 25.04], [5.46, -4.38, 24.82], [2.64, -6.27, 24.95], [2.89, -4.37, 24.79], [-2.63, -8.16, 24.85], [6.66, -6.36, 25.94], [-4.45, -6.29, 7.39], [-0.07, -8.19, 8.53], [-5.56, -4.39, 8.53], [7.96, -6.29, 8.45], [0.15, -10.69, 8.45], [2.9, -8.18, 8.45], [-6.69, -6.29, 9.74], [-3.97, -6.29, 10.0], [2.75, -8.11, 11.25], [0.01, -10.76, 11.25], [-5.53, -6.29, 11.2], [-5.46, -4.29, 11.21], [0.03, -8.29, 11.21], [-4.13, -6.29, 12.64], [-6.87, -6.29, 12.56], [0.0, -8.12, 13.97], [-5.49, -4.46, 13.97], [0.0, 0.0, 13.97], [0.0, -10.59, 13.97], [2.74, -8.28, 13.97], [-6.86, -6.29, 15.34], [-4.12, -6.29, 15.34], [2.74, -8.12, 16.71], [0.0, -10.75, 16.71], [-5.49, -6.29, 16.71], [-5.49, -4.3, 16.71], [0.0, -8.28, 16.71], [-4.12, -6.29, 18.08], [-6.86, -6.29, 18.08], [0.0, -8.12, 19.46], [-5.49, -4.46, 19.46], [0.0, 0.0, 19.46], [0.0, -10.59, 19.46], [2.74, -8.28, 19.46], [-6.89, -6.29, 20.87], [-4.13, -6.28, 20.76], [2.73, -8.11, 22.19], [0.01, -10.75, 22.15], [-5.51, -6.28, 22.24], [-5.48, -4.29, 22.18], [0.03, -8.27, 22.21], [-3.93, -6.26, 23.37], [-6.62, -6.31, 23.73], [-0.07, -8.19, 24.89], [-5.62, -4.34, 24.99], [8.03, -6.32, 24.86], [0.1, -10.68, 24.77], [2.85, -8.19, 24.84], [-4.39, -6.2, 25.97], [-6.52, -7.52, 46.37], [3.6, -3.73, 45.65], [3.91, -7.02, 45.38], [1.09, -3.27, 44.94], [4.71, -5.26, 43.64], [-6.36, -7.71, 43.25], [4.49, -7.85, 43.11], [2.23, -4.82, 42.92], [4.65, -5.22, 40.89], [2.42, -2.16, 40.78], [4.92, -8.64, 40.5], [2.17, -4.76, 40.18], [5.69, -6.83, 38.78], [2.97, -3.05, 38.44], [3.2, -6.34, 38.17], [-2.94, -2.95, 37.69], [5.45, -6.63, 35.96], [-6.18, -7.44, 35.49], [2.27, -4.43, 35.21], [-3.19, -2.75, 34.87], [3.07, -2.71, 33.47], [5.81, -7.22, 33.15], [2.82, -5.32, 32.88], [0.59, -2.26, 32.76], [3.01, -2.68, 30.75], [-1.98, -1.74, 30.58], [3.29, -6.08, 30.34], [0.55, -2.22, 29.99], [4.21, -4.25, 28.82], [-1.38, -2.62, 28.25], [1.75, -3.7, 27.95], [3.96, -6.41, 27.41], [-3.78, -5.42, 46.37], [-1.89, -7.93, 45.65], [-1.58, -11.22, 45.38], [-4.39, -7.46, 44.94], [-0.78, -9.45, 43.64], [-3.61, -5.61, 43.25], [7.23, -5.76, 43.11], [-3.26, -9.02, 42.92], [-0.84, -9.41, 40.89], [-3.07, -6.35, 40.78], [7.66, -6.55, 40.5], [-3.32, -8.95, 40.18], [0.2, -11.02, 38.78], [-2.52, -7.24, 38.44], [-2.29, -10.53, 38.17], [-0.19, -0.85, 37.69], [-0.04, -10.82, 35.96], [-3.44, -5.34, 35.49], [-3.22, -8.63, 35.21], [-0.44, -0.65, 34.87], [-2.41, -6.91, 33.47], [0.32, -11.42, 33.15], [-2.67, -9.51, 32.88], [-4.9, -6.46, 32.76], [-2.47, -6.86, 30.76], [-7.48, -5.9, 30.61], [-2.12, -10.26, 30.56], [-4.96, -6.44, 30.02], [-1.28, -8.42, 28.88], [-6.9, -6.74, 28.25], [-3.78, -8.04, 28.12], [-1.74, -10.57, 27.67], [-1.03, -3.32, 46.37], [0.85, -5.83, 45.65], [1.16, -9.12, 45.38], [-1.65, -5.36, 44.94], [1.97, -7.35, 43.64], [-0.87, -3.51, 43.25], [1.74, -9.95, 43.11], [-0.52, -6.92, 42.92], [1.91, -7.32, 40.89], [-0.32, -4.25, 40.78], [2.18, -10.74, 40.5], [-0.58, -6.86, 40.18], [2.95, -8.93, 38.78], [0.23, -5.14, 38.44], [0.45, -8.43, 38.17], [-5.68, -5.04, 37.69], [2.7, -8.73, 35.96], [-0.69, -3.25, 35.49], [-0.47, -6.53, 35.21], [-5.93, -4.84, 34.87], [0.33, -4.81, 33.47], [3.07, -9.32, 33.15], [0.08, -7.42, 32.88], [-2.16, -4.36, 32.76], [0.29, -4.77, 30.65], [-4.71, -3.83, 30.51], [0.68, -8.03, 30.45], [-2.2, -4.36, 29.99], [1.46, -6.33, 28.38], [-4.19, -4.66, 28.28], [-1.15, -5.97, 27.91], [0.99, -8.85, 27.7]], "relaxed_positions_A": [[1.04, -6.29, 7.39], [5.42, -8.19, 8.53], [-0.07, -4.39, 8.53], [-3.02, -6.29, 8.45], [-2.59, -4.4, 8.45], [0.15, -1.89, 8.45], [-1.2, -6.29, 9.74], [1.52, -6.29, 10.0], [0.01, -1.82, 11.25], [-2.74, -4.47, 11.25], [-0.04, -6.29, 11.2], [0.03, -4.29, 11.21], [5.52, -8.29, 11.21], [1.36, -6.29, 12.64], [-1.39, -6.29, 12.56], [5.49, -8.12, 13.97], [0.0, -4.46, 13.97], [-2.74, -6.29, 13.97], [-2.74, -4.3, 13.97], [0.0, -1.99, 13.97], [-1.37, -6.29, 15.34], [1.37, -6.29, 15.34], [0.0, -1.83, 16.71], [-2.74, -4.46, 16.71], [0.0, -6.29, 16.71], [0.0, -4.3, 16.71], [5.49, -8.28, 16.71], [1.37, -6.29, 18.08], [-1.37, -6.29, 18.08], [5.49, -8.12, 19.46], [0.0, -4.46, 19.46], [-2.74, -6.29, 19.46], [-2.74, -4.3, 19.46], [0.0, -1.99, 19.46], [-1.38, -6.29, 20.88], [1.38, -6.29, 20.82], [0.06, -1.85, 22.17], [-2.73, -4.44, 22.17], [-0.03, -6.27, 22.23], [0.05, -4.3, 22.19], [5.49, -8.28, 22.18], [1.47, -6.29, 23.56], [-1.16, -6.26, 23.72], [5.47, -8.21, 24.97], [0.01, -4.39, 24.98], [-2.94, -6.25, 24.91], [-2.57, -4.35, 24.87], [0.17, -1.96, 24.81], [1.27, -6.27, 26.35], [6.53, -6.29, 7.39], [-5.55, -8.19, 8.53], [5.42, -4.39, 8.53], [2.47, -6.29, 8.45], [2.9, -4.4, 8.45], [-2.59, -8.18, 8.45], [4.29, -6.29, 9.74], [7.01, -6.29, 10.0], [-2.73, -8.11, 11.25], [2.75, -4.47, 11.25], [5.45, -6.29, 11.2], [5.52, -4.29, 11.21], [-5.46, -8.29, 11.21], [6.85, -6.29, 12.64], [4.1, -6.29, 12.56], [-5.49, -8.12, 13.97], [5.49, -4.46, 13.97], [2.74, -6.29, 13.97], [2.74, -4.3, 13.97], [-2.74, -8.28, 13.97], [4.12, -6.29, 15.34], [6.86, -6.29, 15.34], [-2.74, -8.12, 16.71], [2.74, -4.46, 16.71], [5.49, -6.29, 16.71], [5.49, -4.3, 16.71], [-5.49, -8.28, 16.71], [6.86, -6.29, 18.08], [4.12, -6.29, 18.08], [-5.49, -8.12, 19.46], [5.49, -4.46, 19.46], [2.74, -6.29, 19.46], [2.74, -4.3, 19.46], [-2.74, -8.28, 19.46], [4.1, -6.29, 20.87], [6.82, -6.29, 20.76], [-2.74, -8.12, 22.17], [2.75, -4.45, 22.16], [5.49, -6.32, 22.18], [5.5, -4.31, 22.2], [-5.45, -8.28, 22.18], [7.02, -6.32, 23.35], [4.29, -6.31, 23.72], [-5.5, -8.2, 25.0], [5.5, -4.38, 24.82], [2.71, -6.28, 24.88], [2.88, -4.37, 24.81], [-2.62, -8.17, 24.85], [6.68, -6.38, 25.96], [-4.45, -6.29, 7.39], [-0.07, -8.19, 8.53], [-5.56, -4.39, 8.53], [7.96, -6.29, 8.45], [0.15, -10.69, 8.45], [2.9, -8.18, 8.45], [-6.69, -6.29, 9.74], [-3.97, -6.29, 10.0], [2.75, -8.11, 11.25], [0.01, -10.76, 11.25], [-5.53, -6.29, 11.2], [-5.46, -4.29, 11.21], [0.03, -8.29, 11.21], [-4.13, -6.29, 12.64], [-6.87, -6.29, 12.56], [0.0, -8.12, 13.97], [-5.49, -4.46, 13.97], [0.0, 0.0, 13.97], [0.0, -10.59, 13.97], [2.74, -8.28, 13.97], [-6.86, -6.29, 15.34], [-4.12, -6.29, 15.34], [2.74, -8.12, 16.71], [0.0, -10.75, 16.71], [-5.49, -6.29, 16.71], [-5.49, -4.3, 16.71], [0.0, -8.28, 16.71], [-4.12, -6.29, 18.08], [-6.86, -6.29, 18.08], [0.0, -8.12, 19.46], [-5.49, -4.46, 19.46], [0.0, 0.0, 19.46], [0.0, -10.59, 19.46], [2.74, -8.28, 19.46], [-6.89, -6.29, 20.88], [-4.13, -6.28, 20.77], [2.74, -8.12, 22.16], [0.02, -10.74, 22.16], [-5.5, -6.29, 22.23], [-5.48, -4.29, 22.19], [0.04, -8.28, 22.21], [-3.93, -6.26, 23.38], [-6.62, -6.31, 23.72], [-0.03, -8.19, 24.87], [-5.58, -4.35, 24.93], [8.05, -6.32, 24.86], [0.11, -10.68, 24.77], [2.86, -8.2, 24.85], [-4.38, -6.21, 25.98], [-6.58, -7.5, 46.43], [3.55, -3.72, 45.71], [3.85, -7.01, 45.45], [1.04, -3.25, 45.01], [4.66, -5.24, 43.71], [-6.41, -7.69, 43.32], [4.44, -7.84, 43.17], [2.17, -4.81, 42.99], [4.6, -5.2, 40.95], [2.37, -2.14, 40.84], [4.87, -8.63, 40.56], [2.11, -4.75, 40.25], [5.64, -6.81, 38.84], [2.92, -3.03, 38.5], [3.14, -6.32, 38.23], [-2.99, -2.93, 37.76], [5.39, -6.62, 36.02], [-6.24, -7.42, 35.55], [2.22, -4.42, 35.27], [-3.24, -2.73, 34.94], [3.02, -2.7, 33.53], [5.76, -7.21, 33.22], [2.77, -5.3, 32.94], [0.54, -2.25, 32.83], [2.95, -2.65, 30.81], [-2.03, -1.71, 30.68], [3.22, -6.08, 30.36], [0.48, -2.2, 30.04], [4.18, -4.24, 28.84], [-1.4, -2.62, 28.27], [1.7, -3.7, 28.02], [3.96, -6.37, 27.43], [-3.83, -5.41, 46.43], [-1.94, -7.91, 45.71], [-1.64, -11.2, 45.45], [-4.45, -7.45, 45.01], [-0.83, -9.43, 43.71], [-3.67, -5.6, 43.32], [7.18, -5.74, 43.17], [-3.32, -9.0, 42.99], [-0.89, -9.4, 40.95], [-3.12, -6.34, 40.84], [7.61, -6.53, 40.56], [-3.37, -8.94, 40.25], [0.15, -11.01, 38.84], [-2.57, -7.22, 38.5], [-2.35, -10.51, 38.23], [-0.25, -0.84, 37.76], [-0.1, -10.81, 36.02], [-3.49, -5.33, 35.55], [-3.27, -8.61, 35.27], [-0.49, -0.64, 34.94], [-2.47, -6.89, 33.53], [0.27, -11.4, 33.22], [-2.72, -9.5, 32.94], [-4.95, -6.44, 32.83], [-2.52, -6.82, 30.82], [-7.51, -5.9, 30.67], [-2.18, -10.25, 30.6], [-5.01, -6.41, 30.05], [-1.31, -8.42, 28.92], [-6.9, -6.77, 28.28], [-3.79, -8.03, 28.15], [-1.75, -10.57, 27.7], [-1.09, -3.31, 46.43], [0.8, -5.81, 45.71], [1.11, -9.1, 45.45], [-1.7, -5.35, 45.01], [1.91, -7.34, 43.71], [-0.92, -3.5, 43.32], [1.69, -9.93, 43.17], [-0.57, -6.91, 42.99], [1.85, -7.3, 40.95], [-0.38, -4.24, 40.84], [2.12, -10.72, 40.56], [-0.63, -6.84, 40.25], [2.89, -8.91, 38.84], [0.18, -5.13, 38.5], [0.4, -8.42, 38.23], [-5.74, -5.03, 37.76], [2.65, -8.71, 36.02], [-0.75, -3.23, 35.55], [-0.53, -6.52, 35.27], [-5.98, -4.83, 34.94], [0.28, -4.8, 33.53], [3.01, -9.3, 33.22], [0.02, -7.4, 32.94], [-2.21, -4.35, 32.83], [0.23, -4.72, 30.77], [-4.76, -3.82, 30.57], [0.63, -8.02, 30.52], [-2.24, -4.29, 30.05], [1.44, -6.38, 28.27], [-4.17, -4.67, 28.3], [-1.16, -5.93, 28.0], [0.98, -8.9, 27.77]], "largest_force_eV_per_A": 0.073}, "notes_on_the_results": {"warnings": ["Sr₂TiO₄'s bare levels, and so the dipole, are those of its partly filled plane, and may be far from a real surface's. So may the line-up, where the crystals hardly bond."]}, "run_times": ["structure search with the learned potential PET-MAD and D3 (243 atoms): 455 s on 16 vCPUs (AMD EPYC).", "r²SCAN+rVV10 potentials and edges of a bulk crystal in our DFT code (7 atoms): 4 s on 16 vCPUs (AMD EPYC).", "HSE06 band edges of a bulk crystal in our DFT code (7 atoms): 5 s on 16 vCPUs (AMD EPYC).", "r²SCAN+rVV10 relaxation of a slab in our DFT code, 3 runs (96 to 243 atoms): 190 to 3,571 s each on 16 vCPUs (Intel Xeon).", "r²SCAN+rVV10 single point of a slab in our DFT code (243 atoms): 880 s on 60 vCPUs (AMD EPYC).", "r²SCAN+rVV10 single point of a slab in our DFT code, 2 runs (96 to 147 atoms): 260 to 385 s each on 16 vCPUs (Intel Xeon)."]}